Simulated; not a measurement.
{"reaction": "PtF4I2 + HI → PtF3I3 + HF", "what": "Protolysis in the gas: the I of HI takes the place of F on Pt, and that leaves with its H.", "about": "One reaction of two uncharged molecules in the gas. The first is a precursor for atomic layer or chemical vapour deposition, a fragment of one or the product of its earlier exchanges, and the other a co-reactant, etchant, by-product or radical that it may meet. Such reactions run where doses overlap, and are only analogues of those on a surface. The reaction was listed by rule, so the same pair may react faster in another way, and its molecules may never have been made. Each is taken as a monomer, though some, such as BH3 and many of Al's, dimerise. Formulas show which atoms are joined, and no multiple bonds.", "method": {"program": "PySCF 2.15.1, in Gaussian basis sets with density fitting. Elements beyond Kr have scalar-relativistic core potentials, and lighter ones no relativity.", "search": "The learned potential OrbMol-v2 searched each molecule's shapes, conformers and spins. It sought the path from random guesses with the bonds half made, and by drawing the free molecules together, and followed each saddle down on both sides. Isomers of one complex are taken to interconvert freely.", "structures": "The lowest few forms of each molecule and the lowest path's saddles were relaxed in ωB97X-D3(BJ), in def2-TZVP with def2-SVP on C and H. So were that path's intermediates, and the reactants' complex and the deepest one where the potential binds them by over 34 kJ/mol, in one whole spin. That functional also gave the harmonic vibrations (by finite differences), the dipoles, the Mayer bond orders and the Hirshfeld charges, whose free atoms are spherical, spin-restricted Hartree–Fock ones.", "energies": "Single points on those structures in def2-TZVPD, with no counterpoise correction. ωB97M-V is the main method, and each molecule has the spin that is lowest in it. Open shells are unrestricted, and so is a singlet saddle, pair's complex or molecule with a partly filled d shell, where ωB97X-D3(BJ) finds that lower. Those states were tested for stability only in that functional, from which the others start. The d⁰ molecules of Cr, Ru and Os were tested too, unless a doubt says otherwise, but are taken as open shells only where all four functionals prefer that by 8 kJ/mol or more, since exact exchange favours it. Other singlet molecules are restricted and untested. r²SCAN has no exact exchange, and usually puts barriers too low. Spin–orbit coupling is left out, but for the levels of free O, OH and halogen atoms, which are from separate first-order PBE0 runs in our DFT code.", "CCSD(T)": "On restricted Hartree–Fock orbitals with a frozen core, in def2-TZVPP, plus MP2's change on going to def2-QZVPP. It isn't extrapolated to a complete basis. Transition metals' outer s and p shells, and the d shells of Ga to Br and In to I, are correlated in these valence bases with no counterpoise correction, which overbinds their saddles and complexes (by up to 26 kJ/mol, or 39%, in a few tests in MP2).", "thermal_terms": "Ideal gases at 1 bar, of rigid rotors with unscaled harmonic vibrations, each in one conformer. The entropy of modes under about 100 cm⁻¹ is damped by Grimme's formula. All the methods share these terms.", "rates": "Transition-state theory from the free reactants over each saddle, with Eckart's tunnelling. That is in series with their meeting, as hard spheres 5 Å across, and with the products' parting, by detailed balance with such a meeting (or for a single product, with its falling apart at kT/h). They're forward rates, in the limit of high pressure, with any complex in a steady state. An error of 10 kJ/mol changes one eightfold at 300 °C. The shared entropies' error can be tenfold too, and isn't in the spread."}, "known_errors": ["Against measurements on small molecules, ωB97M-V missed three of our five marks. Its reaction enthalpies are off by 7 kJ/mol on average (8%) in 27 cases with no transition metal, which passed, and by 20 (24%) in 14 with one, which missed. Its 16 rates of abstraction are off threefold on average, which passed. Its 12 other rates are off twentyfold, and their changes between like cases by 106%, which missed. The worst are its only two of transition metals: Ti(NMe2)4 with NH3 is ten million times too slow, for no known reason, and Fe(CO)4 with H2, which changes spin, 20,000 times too fast. Its 20 activation energies are off by 7 kJ/mol (42%), which missed. In that order CCSD(T), which lacks that Ti case, is off by 6%, 16%, elevenfold, eightfold and 21%. Four more cases have no calculated rate. Nearly all the rates are of silanes and germanes, and none is of Mo, W, Ru, Rh or Ir, nor of an exchange between centres, a silylation, an addition to an oxo or a transfer of O.", "In 47 random cases with a rate, most of them small, a separate search from other random starts gave one over ten times higher in 1 (2%), by 300,000 times, and over ten times lower in 2.", "DFT refines only the potential's lowest saddle for a stage, unless that fails. "], "caution": "Some of these results are doubtful; see the notes after them.", "molecules": {"PtF4I2": {"spin": "triplet", "other_spins_over_it_kJ_mol": {"singlet, as one determinant that mixes spins (⟨S²⟩ is 1.01 in ωB97M-V), so the pure spin's gap can be twice this": {"ωB97M-V": 16.3, "PBE0-D3(BJ)": 5.8, "r²SCAN-D4": 17.0}}, "reacting_bonds": ["Pt–F 1.94 Å, order 0.70"], "charges_e": ["Pt +0.54"], "dipole_D": 0.01, "symmetry_number": 8}, "HI": {"spin": "singlet", "reacting_bonds": ["H–I 1.61 Å, order 0.99"], "dipole_D": 0.51, "symmetry_number": 1}, "PtF3I3": {"spin": "quintet", "reacting_bonds": ["Pt–I 2.77 Å, order 0.39"], "charges_e": ["Pt +0.41"], "dipole_D": 3.75, "symmetry_number": 1}, "HF": {"spin": "singlet", "reacting_bonds": ["H–F 0.93 Å, order 0.97"], "dipole_D": 1.9, "symmetry_number": 1}}, "reaction_enthalpy_at_298_K_kJ_mol": {"ωB97M-V": -26.1, "PW6B95-D3(BJ)": -46.3, "PBE0-D3(BJ)": -41.7, "r²SCAN-D4": 5.6, "CCSD(T)": -13.5, "range": "51.9 kJ/mol, 195% of their mean size", "signs": "differ"}, "of_which_zero_point_kJ_mol": 4.9, "reaction_entropy_at_298_K_J_mol_K": 26.0, "ωB97M-V_reaction_free_energy_at_1_bar_kJ_mol": {"100 °C": -35.4, "200 °C": -37.4, "300 °C": -39.4, "400 °C": -41.3}, "paths": [{"whole_spin": "triplet", "tries": 240, "path": "The lowest found. A lower one may exist.", "stages": [{"saddle_between": "the reactants' complex and the products' complex, by descents in DFT", "imaginary_mode_cm-1": "470i", "enthalpy_over_the_free_reactants_at_298_K_kJ_mol": {"ωB97M-V": -42.6, "PW6B95-D3(BJ)": -48.8, "PBE0-D3(BJ)": -48.3, "r²SCAN-D4": -10.4, "range": "38.4 kJ/mol, 102% of their mean size", "signs": "agree"}, "of_which_zero_point_kJ_mol": 3.6, "entropy_at_298_K_J_mol_K": -142.5, "parting": ["Pt–F 2.02 Å, order 0.50", "H–I 1.66 Å, order 0.86"], "forming": ["Pt–I 2.51 Å, order 0.76", "H–F 1.78 Å, order 0.08"], "charge_on_the_first_reactants_atoms_e": -0.36, "spin_on_them": 2.0, "structure_Å": "Pt 0.00 0.00 0.00; F -1.91 -0.51 0.32; F -0.47 1.82 0.68; F -0.50 0.44 -1.90; F 1.79 0.55 -0.36; I 0.63 -0.76 2.35; I -2.73 1.48 1.44; I 0.52 -2.19 -1.12; H 0.00 -1.21 -2.35"}]}, {"whole_spin": "quintet", "tries": 240, "path": "The lowest found. A lower one may exist.", "another_search": "Those tries were in two searches, of which the other found no path.", "stages": [{"saddle_between": "the reactants' complex and the products' complex, by descents in DFT", "imaginary_mode_cm-1": "429i", "enthalpy_over_the_free_reactants_at_298_K_kJ_mol": {"ωB97M-V": 84.2, "PBE0-D3(BJ)": 87.7, "r²SCAN-D4": 133.3, "range": "49.1 kJ/mol, 48% of their mean size", "signs": "agree"}, "of_which_zero_point_kJ_mol": -1.9, "entropy_at_298_K_J_mol_K": -114.3, "parting": ["Pt–F 2.43 Å, order 0.15", "H–I 1.67 Å, order 0.85"], "forming": ["Pt–I 2.57 Å, order 0.67", "H–F 1.64 Å, order 0.09"], "charge_on_the_first_reactants_atoms_e": -0.25, "spin_on_them": 3.93, "structure_Å": "Pt 0.00 0.00 0.00; F 0.37 1.46 1.35; F 1.19 -1.64 1.35; F -1.80 -0.29 0.78; F 1.74 0.35 -0.75; I -1.92 1.56 -1.14; I 2.01 0.17 2.63; I -0.11 -2.20 -1.33; H 0.79 -2.55 0.03"}]}], "rates": {"whole_spin": "triplet", "°C": [100, 200, 300, 400], "log10_rate_constant_cm3_per_molecule_and_s": {"ωB97M-V": [-9.7, -9.7, -9.9, -10.2], "PW6B95-D3(BJ)": [-9.7, -9.6, -9.7, -9.9], "PBE0-D3(BJ)": [-9.7, -9.6, -9.7, -9.9], "r²SCAN-D4": [-12.4, -12.5, -12.6, -12.6], "range": [2.7, 2.9, 2.9, 2.7]}, "ωB97M-V_log10_chance_per_collision": [0.0, -0.1, -0.3, -0.7], "ωB97M-V_limited_at_300_°C_by": "a saddle", "ωB97M-V_tunnelling_factor_at_the_highest_saddle": [1.0, 1.0, 1.0, 1.0]}, "doubts": ["An open 5d shell has strong spin–orbit coupling, which is left out, and can move these energies by tens of kJ/mol.", "Some of these results are doubtful; see the notes after them."], "notes_on_the_results": {"caution": ["No singlet minimum was found for PtF3I3. In ωB97X-D3(BJ) every such start rearranged, the best to a form at least 231 kJ/mol lower, in which a new I–I bond has formed and a ligand has left the Pt. So the values below are for a high-lying quintet, and not for what the pair would really form."], "doubts": ["CCSD(T) is unsure for PtF3I3, whose T1 diagnostic is 0.049.", "In ωB97X-D3(BJ) PtF3I3 has a singlet form at least 231 kJ/mol lower, in which a new I–I bond has formed and a ligand has left the Pt, so it may not last.", "The quintet saddle didn't converge in PW6B95-D3(BJ).", "DFT didn't confirm the potential's lowest saddle for a stage of the quintet path, so the one given is from its next, which was up to 39 kJ/mol higher.", "The rate is the triplet path's, which the products in their lowest spins can reach only by a change of spin. That crossing wasn't calculated, and can make it far slower, unless they can first form in that spin at little cost.", "Its highest saddle lies below the free reactants in electronic energy, where transition-state theory overstates the rate. No barrier was sought on the way into the complex before it."]}, "run_times": ["search over shapes, conformers and spins, with the learned potential OrbMol-v2, 4 runs (2 to 7 atoms): 7 to 28 s each on 4 vCPUs (AMD EPYC, Intel Xeon).", "ωB97X-D3(BJ) relaxations and vibrations, and single points in four functionals, in PySCF, 2 runs (7 atoms): 14,318 to 27,629 s each on 16 vCPUs (AMD EPYC).", "ωB97X-D3(BJ) relaxations and vibrations, and single points in four functionals, in PySCF, 2 runs (2 atoms): 10 to 11 s each on 4 vCPUs (AMD EPYC).", "search for a reaction's path, with the learned potential OrbMol-v2, 4 runs (9 atoms): 252 to 381 s each on 16 vCPUs (AMD EPYC).", "ωB97X-D3(BJ) saddle search and vibrations, and single points in four functionals, in PySCF, 2 runs (9 atoms): 6,940 to 21,723 s each on 16 vCPUs (AMD EPYC).", "ωB97X-D3(BJ) relaxation of a complex, in PySCF, 2 runs (9 atoms): 1,661 to 3,182 s each on 16 vCPUs (AMD EPYC).", "CCSD(T) in a triple-zeta basis, and MP2 in that and a quadruple-zeta one, in PySCF, 2 runs (7 atoms): 11,992 to 21,203 s each on 32 vCPUs (AMD EPYC).", "CCSD(T) in a triple-zeta basis, and MP2 in that and a quadruple-zeta one, in PySCF, 2 runs (2 atoms): 4 to 5 s each on 4 vCPUs (AMD EPYC)."]}